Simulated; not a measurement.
{"formula": "AlSnO(BO3)", "space_group": "Pnma", "property": "infrared spectrum", "method": {"name": "r²SCAN, from the harmonic vibrations at Γ and the Born charges", "program": "dft", "known_error": "In our tests of r²SCAN on 200 measured infrared and Raman lines of 41 crystals, half of the frequencies were within 1.6% and nine in ten within 7%, soft ones worst, but no intensity was compared with a measurement."}, "notes": ["By symmetry, the optical modes are 11Ag + 7B1g + 11B2g + 7B3g, seen in Raman spectra alone; 13B1u + 9B2u + 13B3u, seen in infrared spectra alone; and 10Au, seen in neither.", "Only a few kinds of bond are examined in naming a mode's motion, so it may also stretch others.", "The lines are at their harmonic, transverse frequencies. Stability away from Γ wasn't calculated. Intensities are areas, averaged over directions and for a mole of the formula as it's written. A relative one has the largest as 100, and is null where symmetry forbids the line. Brackets give the direction of the field that is absorbed. Only the main shares of the kinetic energy are given.", "The values leave out spin–orbit coupling.", "The remaining notes are on the crystal's structure and ground state.", "The gap in r²SCAN is typically 20 to 30% too narrow, by our tests."], "structure": {"cell": {"a": 7.226, "b": 5.69, "c": 7.746}, "sites": [["Al", "4a", 0, 0, 0], ["Sn", "4c", 0.0933, 0.25, 0.3618], ["B", "4c", 0.2743, 0.25, 0.7646], ["O", "4c", 0.1572, 0.25, 0.9034], ["O", "4c", 0.4009, 0.25, 0.3808], ["O", "8d", 0.1637, 0.5419, 0.1928]], "relaxed_in": "r²SCAN", "starting_structure": "a guess, made by putting other elements into another crystal's structure, and relaxing or resizing it with learned potentials"}, "values": {"infrared_active_lines": 35, "strongest_line_cm-1": 1244, "its_intensity_km_per_mol": 1770, "total_intensity_km_per_mol": 6726, "highest_polar_longitudinal_frequency_cm-1": 1355, "lines": [{"frequency_cm-1": 87, "symmetry": "Ag", "relative_intensity": null, "raman_active": true, "kinetic_energy": "Sn 99%"}, {"frequency_cm-1": 100, "symmetry": "Au", "relative_intensity": null, "raman_active": false, "kinetic_energy": "Sn 92%"}, {"frequency_cm-1": 108, "symmetry": "Ag", "relative_intensity": null, "raman_active": true, "kinetic_energy": "Sn 59%, O 35%"}, {"frequency_cm-1": 111, "symmetry": "B3u (∥ a)", "relative_intensity": 5, "raman_active": false, "kinetic_energy": "Sn 83%"}, {"frequency_cm-1": 111, "symmetry": "B1g", "relative_intensity": null, "raman_active": true, "kinetic_energy": "Sn 93%"}, {"frequency_cm-1": 116, "symmetry": "B3g", "relative_intensity": null, "raman_active": true, "kinetic_energy": "Sn 95%"}, {"frequency_cm-1": 120, "symmetry": "B1u (∥ c)", "relative_intensity": 1, "raman_active": false, "kinetic_energy": "Sn 92%"}, {"frequency_cm-1": 140, "symmetry": "B3u (∥ a)", "relative_intensity": 8, "raman_active": false, "kinetic_energy": "Sn 49%, O 31%, Al 16%"}, {"frequency_cm-1": 141, "symmetry": "B2g", "relative_intensity": null, "raman_active": true, "kinetic_energy": "Sn 82%, O 17%"}, {"frequency_cm-1": 142, "symmetry": "B2u (∥ b)", "relative_intensity": 0, "raman_active": false, "kinetic_energy": "O 38%, Sn 33%, Al 26%"}, {"frequency_cm-1": 157, "symmetry": "B2g", "relative_intensity": null, "raman_active": true, "kinetic_energy": "Sn 95%"}, {"frequency_cm-1": 199, "symmetry": "B1u (∥ c)", "relative_intensity": 2, "raman_active": false, "kinetic_energy": "O 58%, Sn 22%, Al 16%"}, {"frequency_cm-1": 213, "symmetry": "Au", "relative_intensity": null, "raman_active": false, "kinetic_energy": "O 54%, Al 46%"}, {"frequency_cm-1": 222, "symmetry": "Ag", "relative_intensity": null, "raman_active": true, "kinetic_energy": "O 50%, Sn 38%", "motion": "shifts BO₃ groups"}, {"frequency_cm-1": 235, "symmetry": "Au", "relative_intensity": null, "raman_active": false, "kinetic_energy": "Al 52%, O 45%"}, {"frequency_cm-1": 237, "symmetry": "B2g", "relative_intensity": null, "raman_active": true, "kinetic_energy": "O 82%, Sn 16%", "motion": "turns BO₃ groups"}, {"frequency_cm-1": 241, "symmetry": "B1u (∥ c)", "relative_intensity": 4, "raman_active": false, "kinetic_energy": "O 48%, Al 24%, Sn 21%"}, {"frequency_cm-1": 251, "symmetry": "B2u (∥ b)", "relative_intensity": 3, "raman_active": false, "kinetic_energy": "O 71%, Al 23%", "motion": "turns BO₃ groups"}, {"frequency_cm-1": 253, "symmetry": "B3g", "relative_intensity": null, "raman_active": true, "kinetic_energy": "O 95%", "motion": "turns BO₃ groups"}, {"frequency_cm-1": 256, "symmetry": "B1g", "relative_intensity": null, "raman_active": true, "kinetic_energy": "O 93%", "motion": "turns BO₃ groups"}, {"frequency_cm-1": 279, "symmetry": "B3u (∥ a)", "relative_intensity": 1, "raman_active": false, "kinetic_energy": "O 75%", "motion": "shifts BO₃ groups"}, {"frequency_cm-1": 290, "symmetry": "B2u (∥ b)", "relative_intensity": 8, "raman_active": false, "kinetic_energy": "Al 79%, O 17%", "motion": "stretches Al–O"}, {"frequency_cm-1": 317, "symmetry": "Au", "relative_intensity": null, "raman_active": false, "kinetic_energy": "O 46%, Al 40%"}, {"frequency_cm-1": 318, "symmetry": "B1u (∥ c)", "relative_intensity": 0, "raman_active": false, "kinetic_energy": "O 70%, B 17%", "motion": "shifts BO₃ groups"}, {"frequency_cm-1": 323, "symmetry": "B2g", "relative_intensity": null, "raman_active": true, "kinetic_energy": "O 78%, B 20%", "motion": "shifts BO₃ groups"}, {"frequency_cm-1": 325, "symmetry": "B3u (∥ a)", "relative_intensity": 0, "raman_active": false, "kinetic_energy": "O 70%, Al 23%"}, {"frequency_cm-1": 327, "symmetry": "Au", "relative_intensity": null, "raman_active": false, "kinetic_energy": "Al 56%, O 43%", "motion": "stretches Al–O"}, {"frequency_cm-1": 334, "symmetry": "B3g", "relative_intensity": null, "raman_active": true, "kinetic_energy": "O 91%"}, {"frequency_cm-1": 348, "symmetry": "Ag", "relative_intensity": null, "raman_active": true, "kinetic_energy": "O 96%"}, {"frequency_cm-1": 351, "symmetry": "B1g", "relative_intensity": null, "raman_active": true, "kinetic_energy": "O 88%"}, {"frequency_cm-1": 353, "symmetry": "B2u (∥ b)", "relative_intensity": 4, "raman_active": false, "kinetic_energy": "Al 73%, O 23%"}, {"frequency_cm-1": 361, "symmetry": "Ag", "relative_intensity": null, "raman_active": true, "kinetic_energy": "O 82%, B 16%", "motion": "shifts BO₃ groups"}, {"frequency_cm-1": 366, "symmetry": "B3u (∥ a)", "relative_intensity": 9, "raman_active": false, "kinetic_energy": "O 84%"}, {"frequency_cm-1": 395, "symmetry": "B2g", "relative_intensity": null, "raman_active": true, "kinetic_energy": "O 82%, B 17%", "motion": "shifts BO₃ groups"}, {"frequency_cm-1": 396, "symmetry": "Au", "relative_intensity": null, "raman_active": false, "kinetic_energy": "O 54%, Al 36%"}, {"frequency_cm-1": 400, "symmetry": "Ag", "relative_intensity": null, "raman_active": true, "kinetic_energy": "O 99%", "motion": "turns BO₃ groups"}, {"frequency_cm-1": 404, "symmetry": "B1u (∥ c)", "relative_intensity": 6, "raman_active": false, "kinetic_energy": "O 67%, Al 26%"}, {"frequency_cm-1": 409, "symmetry": "B3g", "relative_intensity": null, "raman_active": true, "kinetic_energy": "O 94%", "motion": "turns BO₃ groups"}, {"frequency_cm-1": 415, "symmetry": "B2u (∥ b)", "relative_intensity": 28, "raman_active": false, "kinetic_energy": "O 67%, Al 24%"}, {"frequency_cm-1": 446, "symmetry": "B1g", "relative_intensity": null, "raman_active": true, "kinetic_energy": "O 98%", "motion": "turns BO₃ groups"}, {"frequency_cm-1": 456, "symmetry": "Au", "relative_intensity": null, "raman_active": false, "kinetic_energy": "O 75%, Al 25%", "motion": "turns BO₃ groups"}, {"frequency_cm-1": 456, "symmetry": "B2u (∥ b)", "relative_intensity": 1, "raman_active": false, "kinetic_energy": "O 77%, Al 23%", "motion": "turns BO₃ groups"}, {"frequency_cm-1": 458, "symmetry": "B3u (∥ a)", "relative_intensity": 33, "raman_active": false, "kinetic_energy": "Al 70%, O 28%", "motion": "stretches Al–O"}, {"frequency_cm-1": 462, "symmetry": "B2g", "relative_intensity": null, "raman_active": true, "kinetic_energy": "O 91%"}, {"frequency_cm-1": 466, "symmetry": "B1u (∥ c)", "relative_intensity": 38, "raman_active": false, "kinetic_energy": "Al 62%, O 37%", "motion": "stretches Al–O"}, {"frequency_cm-1": 498, "symmetry": "B1u (∥ c)", "relative_intensity": 4, "raman_active": false, "kinetic_energy": "O 64%, Al 26%", "motion": "stretches Al–O"}, {"frequency_cm-1": 500, "symmetry": "B3u (∥ a)", "relative_intensity": 7, "raman_active": false, "kinetic_energy": "O 59%, Al 35%"}, {"frequency_cm-1": 528, "symmetry": "B3u (∥ a)", "relative_intensity": 0, "raman_active": false, "kinetic_energy": "Al 65%, O 33%"}, {"frequency_cm-1": 533, "symmetry": "B3g", "relative_intensity": null, "raman_active": true, "kinetic_energy": "O 98%", "motion": "stretches Al–O"}, {"frequency_cm-1": 538, "symmetry": "Ag", "relative_intensity": null, "raman_active": true, "kinetic_energy": "O 98%"}, {"frequency_cm-1": 555, "symmetry": "B1u (∥ c)", "relative_intensity": 5, "raman_active": false, "kinetic_energy": "Al 51%, O 48%"}, {"frequency_cm-1": 577, "symmetry": "B2g", "relative_intensity": null, "raman_active": true, "kinetic_energy": "O 94%"}, {"frequency_cm-1": 598, "symmetry": "B1g", "relative_intensity": null, "raman_active": true, "kinetic_energy": "O 96%", "motion": "stretches Al–O"}, {"frequency_cm-1": 639, "symmetry": "Au", "relative_intensity": null, "raman_active": false, "kinetic_energy": "O 65%, Al 34%", "motion": "stretches Al–O"}, {"frequency_cm-1": 655, "symmetry": "B3u (∥ a)", "relative_intensity": 10, "raman_active": false, "kinetic_energy": "B 56%, O 43%", "motion": "bends BO₃ groups"}, {"frequency_cm-1": 658, "symmetry": "B1g", "relative_intensity": null, "raman_active": true, "kinetic_energy": "O 93%", "motion": "bends BO₃ groups"}, {"frequency_cm-1": 659, "symmetry": "Ag", "relative_intensity": null, "raman_active": true, "kinetic_energy": "B 64%, O 35%", "motion": "bends BO₃ groups"}, {"frequency_cm-1": 660, "symmetry": "B2u (∥ b)", "relative_intensity": 19, "raman_active": false, "kinetic_energy": "O 65%, Al 34%", "motion": "stretches Al–O"}, {"frequency_cm-1": 663, "symmetry": "B1u (∥ c)", "relative_intensity": 4, "raman_active": false, "kinetic_energy": "O 46%, Al 42%", "motion": "stretches Al–O"}, {"frequency_cm-1": 671, "symmetry": "B2g", "relative_intensity": null, "raman_active": true, "kinetic_energy": "O 69%, B 30%", "motion": "bends BO₃ groups"}, {"frequency_cm-1": 676, "symmetry": "B1u (∥ c)", "relative_intensity": 1, "raman_active": false, "kinetic_energy": "O 77%, Al 20%", "motion": "stretches Al–O"}, {"frequency_cm-1": 687, "symmetry": "B2u (∥ b)", "relative_intensity": 0, "raman_active": false, "kinetic_energy": "O 89%", "motion": "bends BO₃ groups"}, {"frequency_cm-1": 690, "symmetry": "B3u (∥ a)", "relative_intensity": 0, "raman_active": false, "kinetic_energy": "O 48%, Al 31%, B 20%", "motion": "stretches Al–O"}, {"frequency_cm-1": 697, "symmetry": "B1u (∥ c)", "relative_intensity": 14, "raman_active": false, "kinetic_energy": "B 68%, O 29%", "motion": "bends BO₃ groups"}, {"frequency_cm-1": 708, "symmetry": "Au", "relative_intensity": null, "raman_active": false, "kinetic_energy": "O 87%", "motion": "bends BO₃ groups"}, {"frequency_cm-1": 711, "symmetry": "Ag", "relative_intensity": null, "raman_active": true, "kinetic_energy": "O 78%, B 22%", "motion": "bends BO₃ groups"}, {"frequency_cm-1": 716, "symmetry": "B3g", "relative_intensity": null, "raman_active": true, "kinetic_energy": "O 93%", "motion": "bends BO₃ groups"}, {"frequency_cm-1": 726, "symmetry": "B3u (∥ a)", "relative_intensity": 7, "raman_active": false, "kinetic_energy": "O 63%, Al 24%", "motion": "bends BO₃ groups"}, {"frequency_cm-1": 733, "symmetry": "B2g", "relative_intensity": null, "raman_active": true, "kinetic_energy": "O 53%, B 47%", "motion": "bends BO₃ groups"}, {"frequency_cm-1": 961, "symmetry": "B2g", "relative_intensity": null, "raman_active": true, "kinetic_energy": "O 100%", "motion": "stretches B–O symmetrically"}, {"frequency_cm-1": 971, "symmetry": "B3u (∥ a)", "relative_intensity": 0, "raman_active": false, "kinetic_energy": "O 98%", "motion": "stretches B–O symmetrically"}, {"frequency_cm-1": 977, "symmetry": "Ag", "relative_intensity": null, "raman_active": true, "kinetic_energy": "O 99%", "motion": "stretches B–O symmetrically"}, {"frequency_cm-1": 982, "symmetry": "B1u (∥ c)", "relative_intensity": 0, "raman_active": false, "kinetic_energy": "O 98%", "motion": "stretches B–O symmetrically"}, {"frequency_cm-1": 1234, "symmetry": "Au", "relative_intensity": null, "raman_active": false, "kinetic_energy": "B 74%, O 25%", "motion": "stretches B–O antisymmetrically"}, {"frequency_cm-1": 1240, "symmetry": "B3g", "relative_intensity": null, "raman_active": true, "kinetic_energy": "B 74%, O 26%", "motion": "stretches B–O antisymmetrically"}, {"frequency_cm-1": 1242, "symmetry": "B1g", "relative_intensity": null, "raman_active": true, "kinetic_energy": "B 74%, O 26%", "motion": "stretches B–O antisymmetrically"}, {"frequency_cm-1": 1244, "symmetry": "B2u (∥ b)", "relative_intensity": 100, "raman_active": false, "kinetic_energy": "B 75%, O 25%", "motion": "stretches B–O antisymmetrically"}, {"frequency_cm-1": 1276, "symmetry": "Ag", "relative_intensity": null, "raman_active": true, "kinetic_energy": "B 74%, O 26%", "motion": "stretches B–O antisymmetrically"}, {"frequency_cm-1": 1314, "symmetry": "B3u (∥ a)", "relative_intensity": 28, "raman_active": false, "kinetic_energy": "B 71%, O 28%", "motion": "stretches B–O antisymmetrically"}, {"frequency_cm-1": 1319, "symmetry": "B1u (∥ c)", "relative_intensity": 28, "raman_active": false, "kinetic_energy": "B 74%, O 25%", "motion": "stretches B–O antisymmetrically"}, {"frequency_cm-1": 1378, "symmetry": "B2g", "relative_intensity": null, "raman_active": true, "kinetic_energy": "B 70%, O 29%", "motion": "stretches B–O antisymmetrically"}]}, "ground_state": {"method": "r²SCAN", "program": "dft", "energy_above_hull_meV_per_atom": 0, "magnetic_order": "none"}, "notes_on_the_results": {"notes": ["The Born charges, as means over directions and each element's atoms, are 3.12 for Al, 2.99 for Sn, 2.34 for B and −2.11 for O. A line's dipole needn't follow from the mean Born charges, since their principal values run from 1.02 to 3.39 for B and from −3.22 to −1.20 for O."]}, "run_times": {"this_property": ["r²SCAN DFPT Γ-point phonons, permittivity and Born charges with their ground state (28 atoms, 36 k-points, further k-points of its own for the field's response): 54 s on 16 vCPUs (AMD EPYC)."]}}